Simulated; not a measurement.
{"material": "Fd-3m PrMg₂(111) on Pn-3m Cu₂O(111)", "family": "metals on semiconductors and insulators", "design": {"substrate": "Cu2O", "film": "PrMg2", "fit": 1}, "method": "One abrupt interface between two stoichiometric slabs in vacuum, at 0 K, with the film strained to the substrate. Indices are on the axes of each space group's standard setting. Each crystal was relaxed beforehand in r²SCAN+rVV10 in VASP. The learned potential PET-MAD ranked its faces and endings, and with D3 chose the arrangement, and but for magnetic metals and some other magnets set the film's thinning and inner displacements and each slab's far face, which DFT holds as they are. r²SCAN+rVV10 in our DFT code (PAW, 480 eV, dipole correction) relaxed up to 6 Å on each side of the interface, and the same atoms of each slab alone, for up to three pairs of endings. The values are those of the pair with the highest work of separation less the cost of its two cuts, which is the potential's less what the bare slabs gain in DFT. Band edges are those of the unstrained bulk crystals in HSE06, plus any spin–orbit shift from r²SCAN in VASP, lined up by the atoms' potentials in each slab's middle, and followed to the interface along any field there.", "check_against_measurements": {"summary": "The barriers were compared with published measurements on 249 pairs, whatever face was measured and with a pair's two barriers related by its measured gap, and were 0.45 eV off for electrons and 0.53 for holes (root mean square), with the largest misses on wide gaps. Their differences between two substrates under one metal beat predicting none, though for electrons only narrowly without the gaps of over 5 eV, but those between two metals on one substrate didn't: they were 0.44 eV off against 0.38, though 70% of those measured at 0.2 eV or more had the right sign. The works were compared with those of 62 pairs, mostly from liquid drops on ceramics or glass and then raised by 28% (the median by which the solid metals' calculated surface energies exceed their liquids' measured surface tensions), and were 0.76 J/m² too high on average, most of all on nitrides, SiC and diamond, and their differences were worse than predicting none (1.04 against 0.54 J/m²). The dipole is unchecked. Where two metals' barriers were calculated to differ by 0.65 eV or more, the measured difference was typically a third of that, so a ranking of metals is the calculation's, and may not hold in real contacts. The 25 electron barriers that were calculated at 0.6 eV or less, with 1.5 eV or more for holes, were 0.5 eV too low on average. About a fifth of the library was added after this comparison: most of its magnets, ordered alloys and semimetals, every crystal of over 24 atoms, and those with Pr, Nd or a noble gas. Eleven electron barriers with those metals, seven of them Cr's, were then 0.77 eV off, or 0.43 without Cr on BN, which was 2.2 eV too low. Three more were stopped unfinished.", "properties": {"electron barrier": {"bar": "missed, with an error in a change of substrate of 0.63 eV, against a bar of 0.40 and 1.31 for predicting no change", "least_change_taken_as_resolved": "0.65 eV"}, "hole barrier": {"bar": "missed, with an error in a change of substrate of 0.80 eV, against a bar of 0.40 and 1.71 for predicting no change", "least_change_taken_as_resolved": "0.8 eV"}}, "failed": {"a barrier's change between two metals on one substrate": "an error of 0.44 eV, against a bar of 0.40 and 0.38 for predicting no change", "work of separation": "an error in a change of 1.04 J/m², against a bar of 0.45 and 0.54 for predicting no change"}}, "known_limit": "Against measurements of liquid metals on crystals with a gap, this method's works of separation did worse than predicting no change. They are those of ideal, clean faces, and can be many times the measured ones, above all on diamond, SiC and nitrides.", "warnings": ["The 4f electrons of Pr are held in the core, as for a trivalent atom, by pslibrary's PAW files with an added f projector that was set by agreement with VASP.", "Nothing tests how far the two crystals would react in time, or whether this interface could be grown. Other faces, endings or oxygen contents can give very different values."], "caution": "Some of these results are doubtful; see the notes after them.", "substrate": {"formula": "Cu2O", "space_group": "Pn-3m", "lattice_lengths_A": [4.24, 4.24, 4.24], "face": "(111)", "cells_in_the_ending": 1, "outer_planes_before_relaxing": "O, Cu₄ at 0.6 Å, O at 1.2 Å, O at 2.4 Å", "on_the_relaxed_bare_face": "each element's outermost atom lies at a depth of 0.0 Å for O and 0.6 Å for Cu", "hse06_gap_eV": 1.95, "r2scan_rvv10_gap_without_spin_orbit_coupling_eV": 0.79, "spin_orbit_coupling_included": true, "bare_ionisation_energy_eV": 5.74, "bare_electron_affinity_eV": 3.78}, "film": {"formula": "PrMg2", "space_group": "Fd-3m", "lattice_lengths_A": [8.689, 8.689, 8.689], "face": "(111)", "cells_in_the_ending": 1, "outer_planes_before_relaxing": "Pr, Mg at 0.6 Å, Pr at 1.3 Å", "on_the_relaxed_bare_face": "each element's outermost atom lies at a depth of 0.0 Å for Pr and 0.4 Å for Mg", "note": "The lattice lengths are the unstrained crystal's, and the bare levels the strained film's.", "bare_work_function_eV": 3.25}, "fit": "1 cell of PrMg₂(111) on 1 of Cu₂O(111), with [1-10] along [10-1], in 31.1 Å² and 72 atoms; the film is strained by −2.4% and −2.4% in the plane and +1.9% along its normal", "values": {"electron_barrier_eV": 0.33, "hole_barrier_eV": 1.62, "work_of_separation_J_per_m2": 2.69, "shortest_distance_across_A": 2.26, "interface_dipole_eV": -0.86}, "standard_errors": {"electron_barrier_eV": 0.2, "hole_barrier_eV": 0.2, "interface_dipole_eV": 0.2}, "definitions": {"electron_barrier_eV": "The substrate's conduction edge less the Fermi level.", "hole_barrier_eV": "The Fermi level less the substrate's valence edge.", "work_of_separation_J_per_m2": "The energy to part the interface into two relaxed slabs, with the film still strained.", "shortest_distance_across_A": "The shortest distance between an atom of the substrate and one of the film.", "interface_dipole_eV": "How far joining raises the film's levels against the substrate's, from where a common vacuum level puts them.", "standard_errors": "Rough allowances for tied endings, a field in a slab, charge in r²SCAN's bands or a semimetal's gap on the k-mesh. They aren't statistical, and leave out the method's own error."}, "search": ["the learned potential PET-MAD, with D3's dispersion, relaxed 32 placings of 2 pairs of endings, and has a work of separation of 3.04 J/m² for this one", "Cu₂O ends, before relaxing and in one cell of its face, in O, Cu₄ at 0.6 Å, O at 1.2 Å, O at 2.4 Å", "PrMg₂ ends, before relaxing and in one cell of its face, in Pr, Mg at 0.6 Å, Pr at 1.3 Å", "the potential has no spin, and was given La in place of Pr"], "other_endings": [], "bonding": "shortest distance across 2.26 Å (Pr–O, the film's atom first); contacts within 1.17 times their covalent radii and 0.7 Å of both atoms' shortest: Pr–O 12.8 per nm² at 2.26–2.45 Å, Mg–Cu 6.4 per nm² at 2.51–2.83 Å, Pr–Cu 6.4 per nm² at 2.94–2.99 Å", "structure": {"cell_A": [[5.996, 0.0, 0.0], [-2.998, 5.193, 0.0], [0.0, 0.0, 48.0]], "symbols": "O Cu Cu Cu Cu O O Cu Cu Cu Cu O O Cu Cu Cu Cu O O Cu Cu Cu Cu O O Cu Cu Cu Cu O O Cu Cu Cu Cu O O Cu Cu Cu Cu O O Cu Cu Cu Cu O O Cu Cu Cu Cu O Mg Mg Mg Pr Mg Pr Mg Mg Mg Pr Mg Pr Mg Mg Mg Pr Mg Pr", "substrate_atoms": 54, "positions_from_the_learned_potential_A": [[3.0, 1.22, 6.51], [0.07, 2.36, 7.4], [4.49, 0.46, 7.18], [1.52, 0.42, 7.17], [2.97, 2.9, 7.18], [3.0, 4.69, 7.67], [-0.01, 3.45, 8.95], [3.0, 4.96, 9.5], [1.47, 2.62, 9.63], [-1.5, 2.6, 9.62], [-0.01, 5.17, 9.53], [2.99, 1.71, 10.14], [0.0, 0.0, 11.34], [3.0, 1.73, 11.95], [-1.5, 4.33, 11.95], [1.5, 4.33, 11.95], [-0.0, 1.73, 11.95], [-0.0, 3.46, 12.56], [3.0, 1.73, 13.78], [-0.0, 3.46, 14.4], [4.5, 0.87, 14.4], [1.5, 0.87, 14.4], [3.0, 3.46, 14.4], [0.0, 0.0, 15.01], [0.0, 3.46, 16.23], [0.0, 0.0, 16.84], [1.5, 2.6, 16.84], [-1.5, 2.6, 16.84], [3.0, -0.0, 16.84], [3.0, 1.73, 17.46], [0.0, 0.0, 18.68], [3.0, 1.73, 19.29], [-1.5, 4.33, 19.29], [1.5, 4.33, 19.29], [0.0, 1.73, 19.29], [0.0, 3.46, 19.9], [3.0, 1.73, 21.13], [0.0, 3.46, 21.74], [4.5, 0.87, 21.74], [1.5, 0.87, 21.74], [3.0, 3.46, 21.74], [2.99, 5.18, 22.37], [0.03, 3.5, 23.57], [2.29, 4.85, 24.09], [1.37, 2.32, 24.31], [-1.4, 2.49, 24.24], [3.11, 0.52, 23.71], [3.07, 1.92, 25.19], [1.71, 4.56, 25.88], [2.13, 0.77, 26.79], [-1.55, 4.77, 24.95], [0.21, 3.67, 26.52], [-0.14, 1.12, 26.05], [-0.77, 2.32, 27.49], [4.9, 0.81, 41.49], [0.39, 3.4, 41.48], [1.88, 0.82, 41.49], [3.39, 3.41, 39.6], [0.4, 1.68, 38.97], [0.4, 5.15, 38.42], [1.91, 2.55, 36.44], [-2.59, 5.15, 36.44], [-1.09, 2.55, 36.44], [0.41, 5.15, 34.48], [3.4, 3.41, 33.88], [0.41, 1.69, 33.31], [-1.1, 4.27, 31.38], [3.4, 1.69, 31.35], [1.91, 4.28, 31.24], [0.36, 1.71, 29.3], [0.3, 5.19, 28.87], [3.22, 3.39, 27.19]], "relaxed_positions_A": [[3.0, 1.22, 6.51], [0.07, 2.36, 7.4], [4.49, 0.46, 7.18], [1.52, 0.42, 7.17], [2.97, 2.9, 7.18], [3.0, 4.69, 7.67], [-0.01, 3.45, 8.95], [3.0, 4.96, 9.5], [1.47, 2.62, 9.63], [-1.5, 2.6, 9.62], [-0.01, 5.17, 9.53], [2.99, 1.71, 10.14], [0.0, 0.0, 11.34], [3.0, 1.73, 11.95], [-1.5, 4.33, 11.95], [1.5, 4.33, 11.95], [0.0, 1.73, 11.95], [0.0, 3.46, 12.56], [3.0, 1.73, 13.78], [0.0, 3.46, 14.4], [4.5, 0.87, 14.4], [1.5, 0.87, 14.4], [3.0, 3.46, 14.4], [0.0, 0.0, 15.01], [0.0, 3.46, 16.23], [0.0, 0.0, 16.84], [1.5, 2.6, 16.84], [-1.5, 2.6, 16.84], [3.0, 0.0, 16.84], [3.0, 1.73, 17.46], [0.0, 0.0, 18.68], [3.0, 1.73, 19.29], [-1.5, 4.33, 19.29], [1.5, 4.33, 19.29], [0.0, 1.73, 19.29], [0.0, 3.46, 19.9], [3.0, 1.73, 21.13], [0.0, 3.46, 21.74], [4.5, 0.87, 21.74], [1.5, 0.87, 21.74], [3.0, 3.46, 21.74], [2.98, 5.18, 22.37], [0.01, 3.39, 23.56], [2.24, 4.86, 24.09], [1.37, 2.32, 24.41], [-1.41, 2.46, 24.32], [3.08, 0.65, 23.68], [3.07, 1.98, 25.31], [1.68, 4.58, 25.88], [2.16, 0.76, 26.75], [-1.53, 4.75, 24.88], [0.22, 3.63, 26.52], [-0.1, 1.06, 26.05], [-0.77, 2.29, 27.41], [5.0, 0.81, 41.45], [0.49, 3.39, 41.45], [1.98, 0.81, 41.45], [3.49, 3.41, 39.56], [0.5, 1.68, 38.94], [0.5, 5.14, 38.39], [2.01, 2.54, 36.4], [-2.49, 5.14, 36.41], [-1.0, 2.55, 36.4], [0.5, 5.14, 34.44], [3.5, 3.41, 33.85], [0.51, 1.68, 33.26], [-1.01, 4.28, 31.34], [3.5, 1.7, 31.34], [2.0, 4.29, 31.17], [0.43, 1.75, 29.26], [0.36, 5.24, 28.84], [3.23, 3.45, 27.26]], "largest_force_eV_per_A": 0.044}, "notes_on_the_results": {"warnings": ["The Fermi level has reached r²SCAN's own conduction band, whose carriers hold it back, so the barriers are less sure. The edges are read just behind the relaxed atoms.", "The joined cell has rearranged, moving an atom of Cu in Cu₂O by 1.8 Å, and another search could end elsewhere.", "The crystals have begun to react or mix, and the values include that. These atoms have lost at least half of their shortest bonds to their own crystal, and are bonded to the other: 1 Cu of Cu₂O (from O to Pr).", "Alone, the slab of Cu₂O has rearranged, moving an atom of Cu by 1.2 Å. Its bare levels are that slab's, and the work is measured against it."]}, "run_times": ["structure search with the learned potential PET-MAD and D3 (72 atoms): 225 s on 16 vCPUs (Intel Xeon).", "r²SCAN+rVV10 potentials and edges of a bulk crystal in our DFT code (6 atoms): 6 s on 16 vCPUs (AMD EPYC).", "HSE06 band edges of a bulk crystal in our DFT code (6 atoms): 9 s on 16 vCPUs (AMD EPYC).", "r²SCAN+rVV10 relaxation of a slab in our DFT code, 3 runs (18 to 72 atoms): 29 to 455 s each on 16 vCPUs (AMD EPYC, Intel Xeon).", "r²SCAN+rVV10 single point of a slab in our DFT code, 3 runs (18 to 72 atoms): 13 to 420 s each on 16 vCPUs (AMD EPYC)."]}